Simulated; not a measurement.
{"material": "P-3m1 La₂O₃(01-11) on Pm-3m K₃OI(100)", "family": "junctions of semiconductors and insulators", "design": {"substrate": "K3OI", "film": "La2O3", "fit": 1}, "method": "One abrupt interface between two stoichiometric slabs in vacuum, at 0 K, with the film strained to the substrate. Indices are on the axes of each space group's standard setting. Each crystal was relaxed beforehand in r²SCAN+rVV10 in VASP. The learned potential PET-MAD ranked its faces and endings, and with D3 chose the arrangement, and but for magnetic metals and some other magnets set the film's thinning and inner displacements and each slab's far face, which DFT holds as they are. r²SCAN+rVV10 in our DFT code (PAW, 480 eV, dipole correction) relaxed up to 6 Å on each side of the interface, and the same atoms of each slab alone, for up to three pairs of endings. The values are those of the pair with the highest work of separation less the cost of its two cuts, which is the potential's less what the bare slabs gain in DFT. Band edges are those of the unstrained bulk crystals in HSE06, plus any spin–orbit shift from r²SCAN in VASP, lined up by the atoms' potentials in each slab's middle, and followed to the interface along any field there.", "check_against_measurements": {"summary": "The valence offsets were compared with published measurements on 103 pairs, whatever face was measured, and the conduction offsets on 40, many of them derived from measured gaps. They were 0.91 and 0.93 eV off (root mean square). Half of the valence offsets were within 0.38 eV, but 19 missed by over 1 eV, and the worst by 3.9 eV. Sorted afterwards, those with a face that is said to be made neutral by a partly filled plane, or with a warning of a field, did no better than predicting no change, and those with a gap of over 6 eV were about 1.2 eV off. The work and the dipole are unchecked. About a fifth of the library was added after this comparison: most of its magnets, ordered alloys and semimetals, every crystal of over 24 atoms, and those with Pr, Nd or a noble gas.", "properties": {"valence offset": {"bar": "missed, with a mean error in a change of 0.92 eV, against a bar of 0.35 and 1.76 for predicting no change", "least_change_taken_as_resolved": "0.95 eV"}, "conduction offset": {"bar": "missed, with a mean error in a change of 0.70 eV, against a bar of 0.35 and 1.42 for predicting no change", "least_change_taken_as_resolved": "0.95 eV"}}}, "warnings": ["Nothing tests how far the two crystals would react in time, or whether this interface could be grown. Other faces, endings or oxygen contents can give very different values."], "substrate": {"formula": "K3OI", "space_group": "Pm-3m", "lattice_lengths_A": [5.258, 5.258, 5.258], "face": "(100)", "cells_in_the_ending": 1, "outer_planes_before_relaxing": "K₂O, KI at 2.6 Å", "on_the_relaxed_bare_face": "each element's outermost atom lies at a depth of 0.0 Å for K, 0.2 Å for O and 2.7 Å for I", "hse06_gap_eV": 2.36, "r2scan_rvv10_gap_without_spin_orbit_coupling_eV": 1.57, "spin_orbit_coupling_included": true, "bare_ionisation_energy_eV": 3.18, "bare_electron_affinity_eV": 0.82}, "film": {"formula": "La2O3", "space_group": "P-3m1", "lattice_lengths_A": [3.924, 3.924, 6.077], "face": "(01-11)", "cells_in_the_ending": 1, "outer_planes_before_relaxing": "O, LaO at 0.8 Å, La at 1.2 Å, O at 1.9 Å", "on_the_relaxed_bare_face": "each element's outermost atom lies at a depth of 0.0 Å for O and 0.6 Å for La", "note": "The lattice lengths are the unstrained crystal's, and the bare levels the strained film's.", "hse06_gap_eV": 5.27, "r2scan_rvv10_gap_without_spin_orbit_coupling_eV": 4.18, "spin_orbit_coupling_included": true, "bare_ionisation_energy_eV": 5.95, "bare_electron_affinity_eV": 0.68}, "fit": "3 cells of La₂O₃(01-11) on 3 of K₃OI(100), with [11-2-3] along [011], in 82.9 Å² and 165 atoms; the film is strained by +3.5% and −2.3% in the plane and +0.1% along its normal", "values": {"valence_offset_eV": -0.84, "conduction_offset_eV": 2.08, "work_of_separation_J_per_m2": 0.85, "shortest_distance_across_A": 2.37, "interface_dipole_eV": 1.94, "alignment": "straddling (type I), with the lower conduction edge in K₃OI and the higher valence edge in K₃OI"}, "standard_errors": {}, "definitions": {"valence_offset_eV": "The film's valence edge less the substrate's.", "conduction_offset_eV": "The film's conduction edge less the substrate's.", "work_of_separation_J_per_m2": "The energy to part the interface into two relaxed slabs, with the film still strained.", "shortest_distance_across_A": "The shortest distance between an atom of the substrate and one of the film.", "interface_dipole_eV": "How far joining raises the film's levels against the substrate's, from where a common vacuum level puts them."}, "search": ["the learned potential PET-MAD, with D3's dispersion, relaxed 32 placings of 2 pairs of endings, and has a work of separation of 0.92 J/m² for this one", "K₃OI ends, before relaxing and in one cell of its face, in K₂O, KI at 2.6 Å", "La₂O₃ ends, before relaxing and in one cell of its face, in O, LaO at 0.8 Å, La at 1.2 Å, O at 1.9 Å"], "other_endings": ["in the same DFT with K₃OI ending in KI, K₂O at 2.6 Å, which ranks 0.56 J/m² behind: valence offset −2.21 eV, conduction offset +0.71 eV, dipole +0.06 eV and work of separation 0.28 J/m², with a bare ionisation energy of 3.68 eV for K₃OI and O–K nearest across (its joined cell's furthest atom, of I, moved 0.38 Å)"], "bonding": "shortest distance across 2.37 Å (La–O, the film's atom first); contacts within 1.17 times their covalent radii and 0.7 Å of both atoms' shortest: La–O 3.6 per nm² at 2.37–2.50 Å, O–K 8.4 per nm² at 2.43–3.08 Å, La–K 1.2 per nm² at 3.39 Å", "structure": {"cell_A": [[5.258, 5.258, 0.0], [-10.516, 5.258, 0.0], [0.0, 0.0, 53.76]], "symbols": "K I K K O K I K K O K I K K O K I K K O K I K K O K I K K O K I K K O K I K K O K I K K O K I K K O K I K K O K I K K O O La O La O O La O La O O La O La O O La O La O O La O La O O La O La O O La O La O O La O La O O La O La O O La O La O O La O La O O La O La O O La O La O O La O La O O La O La O O La O La O O La O La O O La O La O O La O La O O La O La O O La O La O", "substrate_atoms": 60, "positions_from_the_learned_potential_A": [[-2.63, 7.89, 7.04], [-5.26, 5.26, 7.13], [-5.25, 7.89, 9.62], [-2.63, 5.26, 9.63], [-2.62, 7.89, 9.56], [-2.63, 7.89, 12.22], [-5.26, 5.26, 12.22], [-5.26, 7.89, 14.85], [-2.63, 5.26, 14.85], [-2.63, 7.89, 14.85], [-2.63, 7.89, 17.48], [-5.26, 5.26, 17.48], [-5.26, 7.89, 20.11], [-2.63, 5.26, 20.11], [-2.63, 7.89, 20.11], [-2.57, 7.97, 22.74], [-5.34, 5.18, 22.57], [-5.45, 7.69, 24.89], [-2.8, 5.35, 24.86], [-2.72, 7.78, 25.55], [-7.88, 7.89, 7.04], [5.25, 5.26, 7.13], [0.01, 2.64, 9.62], [-7.89, 5.26, 9.63], [-7.88, 7.89, 9.56], [2.63, 2.63, 12.22], [0.0, 0.0, 12.22], [0.0, 2.63, 14.85], [-7.89, 5.26, 14.85], [2.63, 2.63, 14.85], [2.63, 2.63, 17.48], [0.0, 0.0, 17.48], [0.0, 2.63, 20.11], [-7.89, 5.26, 20.11], [2.63, 2.63, 20.11], [-8.0, 7.78, 22.74], [5.24, 5.25, 22.68], [0.19, 3.01, 25.44], [-8.38, 5.0, 25.58], [-7.91, 7.59, 25.56], [-2.63, 2.63, 7.04], [-0.0, 5.26, 7.13], [-5.25, 2.64, 9.62], [2.62, 5.26, 9.63], [-2.62, 2.63, 9.56], [-2.63, 2.63, 12.22], [0.0, 5.26, 12.22], [-5.26, 2.63, 14.85], [2.63, 5.26, 14.85], [-2.63, 2.63, 14.85], [-2.63, 2.63, 17.48], [0.0, 5.26, 17.48], [-5.26, 2.63, 20.11], [2.63, 5.26, 20.11], [-2.63, 2.63, 20.11], [-2.59, 2.7, 22.71], [0.09, 5.35, 22.73], [-5.24, 2.63, 25.63], [2.83, 5.53, 25.18], [-2.36, 2.96, 25.31], [-0.8, 2.69, 46.72], [-2.68, 3.97, 46.14], [1.74, 6.14, 45.7], [-0.69, 7.13, 45.56], [-0.84, 4.87, 44.92], [-3.02, 3.5, 43.88], [2.06, 6.48, 43.24], [-0.45, 7.25, 43.03], [-1.17, 4.47, 42.66], [-1.31, 2.22, 42.01], [1.69, 6.11, 40.92], [-0.22, 7.37, 40.25], [-0.96, 4.61, 39.99], [-1.7, 1.86, 39.73], [-3.61, 3.12, 39.06], [-0.65, 7.03, 37.96], [-0.81, 4.78, 37.28], [-1.55, 2.03, 37.02], [-4.04, 2.78, 36.76], [1.06, 5.79, 36.09], [-1.24, 4.44, 34.99], [-1.39, 2.19, 34.31], [-3.88, 2.94, 34.06], [0.63, 5.45, 33.79], [-1.28, 6.7, 33.13], [-1.81, 1.8, 32.05], [-3.68, 3.07, 31.35], [0.83, 5.53, 31.06], [0.12, 2.8, 30.84], [-1.85, 3.93, 30.17], [-4.25, 2.68, 29.06], [1.0, 5.57, 28.64], [0.34, 2.93, 28.18], [-2.34, 3.51, 27.72], [2.79, 6.4, 27.48], [-2.55, 6.19, 46.72], [-4.43, 7.47, 46.14], [-5.27, 4.39, 45.7], [-7.7, 5.37, 45.56], [-2.59, 8.38, 44.92], [-4.78, 7.0, 43.88], [-4.95, 4.72, 43.24], [-7.46, 5.5, 43.03], [-2.93, 7.98, 42.66], [-3.06, 5.72, 42.01], [-5.32, 4.36, 40.92], [-7.23, 5.61, 40.25], [-2.71, 8.12, 39.99], [-3.46, 5.37, 39.73], [-5.36, 6.62, 39.06], [-7.66, 5.27, 37.96], [-2.56, 8.28, 37.28], [-3.3, 5.53, 37.02], [-5.79, 6.29, 36.76], [-5.95, 4.03, 36.09], [-2.99, 7.94, 34.99], [-3.14, 5.7, 34.31], [-5.64, 6.45, 34.06], [-6.38, 3.7, 33.79], [-8.29, 4.95, 33.13], [-3.51, 5.35, 31.99], [-5.4, 6.66, 31.29], [-6.08, 4.15, 31.02], [-1.69, 6.2, 30.76], [-3.33, 7.67, 30.05], [-5.7, 6.43, 28.97], [-5.98, 4.24, 28.56], [-1.41, 6.03, 28.15], [-3.66, 7.18, 27.7], [-4.29, 4.89, 27.06], [-4.3, 9.7, 46.72], [-0.92, 0.46, 46.14], [-7.02, 7.89, 45.7], [1.06, 3.62, 45.56], [0.92, 1.37, 44.92], [3.99, 5.25, 43.88], [-6.7, 8.23, 43.24], [1.3, 3.75, 43.03], [0.58, 0.96, 42.66], [-4.81, 9.23, 42.01], [-7.08, 7.86, 40.92], [1.53, 3.86, 40.25], [0.79, 1.11, 39.99], [-5.21, 8.87, 39.73], [3.4, 4.87, 39.06], [1.1, 3.52, 37.96], [0.95, 1.27, 37.28], [-5.05, 9.04, 37.02], [2.97, 4.53, 36.76], [-7.7, 7.54, 36.09], [0.52, 0.93, 34.99], [-4.9, 9.2, 34.31], [3.13, 4.7, 34.06], [-8.13, 7.2, 33.79], [0.48, 3.2, 33.13], [-5.21, 8.85, 32.03], [3.34, 4.74, 31.45], [-7.88, 7.31, 31.34], [-8.58, 4.67, 30.86], [-0.05, 0.54, 30.33], [3.01, 4.3, 29.19], [-7.58, 7.59, 27.9], [-8.26, 5.16, 28.27], [-0.38, 0.25, 28.12], [-5.49, 8.74, 27.12]], "relaxed_positions_A": [[-2.63, 7.89, 7.04], [-5.26, 5.26, 7.13], [-5.25, 7.89, 9.62], [-2.63, 5.26, 9.63], [-2.62, 7.89, 9.56], [-2.63, 7.89, 12.22], [-5.26, 5.26, 12.22], [-5.26, 7.89, 14.85], [-2.63, 5.26, 14.85], [-2.63, 7.89, 14.85], [-2.63, 7.89, 17.48], [-5.26, 5.26, 17.48], [-5.26, 7.89, 20.11], [-2.63, 5.26, 20.11], [-2.63, 7.89, 20.11], [-2.56, 7.97, 22.75], [-5.32, 5.18, 22.51], [-5.5, 7.63, 24.92], [-2.83, 5.35, 24.89], [-2.74, 7.79, 25.55], [-7.88, 7.89, 7.04], [5.25, 5.26, 7.13], [0.01, 2.64, 9.62], [-7.89, 5.26, 9.63], [-7.88, 7.89, 9.56], [2.63, 2.63, 12.22], [0.0, 0.0, 12.22], [0.0, 2.63, 14.85], [-7.89, 5.26, 14.85], [2.63, 2.63, 14.85], [2.63, 2.63, 17.48], [0.0, 0.0, 17.48], [0.0, 2.63, 20.11], [-7.89, 5.26, 20.11], [2.63, 2.63, 20.11], [-8.01, 7.77, 22.75], [5.25, 5.21, 22.61], [0.23, 3.18, 25.51], [-8.49, 4.98, 25.63], [-7.95, 7.55, 25.59], [-2.63, 2.63, 7.04], [-0.0, 5.26, 7.13], [-5.25, 2.64, 9.62], [2.62, 5.26, 9.63], [-2.62, 2.63, 9.56], [-2.63, 2.63, 12.22], [0.0, 5.26, 12.22], [-5.26, 2.63, 14.85], [2.63, 5.26, 14.85], [-2.63, 2.63, 14.85], [-2.63, 2.63, 17.48], [0.0, 5.26, 17.48], [-5.26, 2.63, 20.11], [2.63, 5.26, 20.11], [-2.63, 2.63, 20.11], [-2.56, 2.71, 22.71], [0.11, 5.37, 22.71], [-5.25, 2.54, 25.74], [2.91, 5.6, 25.17], [-2.29, 2.97, 25.3], [-0.75, 2.71, 46.78], [-2.63, 3.99, 46.19], [1.79, 6.16, 45.75], [-0.65, 7.15, 45.62], [-0.79, 4.89, 44.97], [-2.98, 3.52, 43.93], [2.11, 6.5, 43.29], [-0.4, 7.28, 43.08], [-1.13, 4.49, 42.71], [-1.26, 2.24, 42.07], [1.73, 6.13, 40.98], [-0.18, 7.39, 40.3], [-0.92, 4.64, 40.04], [-1.66, 1.89, 39.78], [-3.57, 3.14, 39.11], [-0.6, 7.05, 38.01], [-0.76, 4.8, 37.33], [-1.5, 2.05, 37.08], [-3.99, 2.8, 36.81], [1.11, 5.81, 36.15], [-1.19, 4.46, 35.04], [-1.34, 2.21, 34.37], [-3.84, 2.97, 34.11], [0.68, 5.47, 33.85], [-1.23, 6.73, 33.18], [-1.81, 1.82, 32.09], [-3.66, 3.08, 31.38], [0.85, 5.55, 31.09], [0.14, 2.81, 30.88], [-1.82, 3.98, 30.18], [-4.26, 2.68, 29.09], [0.97, 5.55, 28.66], [0.32, 2.91, 28.2], [-2.35, 3.51, 27.74], [2.73, 6.39, 27.46], [-2.5, 6.22, 46.78], [-4.38, 7.5, 46.19], [-5.22, 4.41, 45.75], [-7.66, 5.4, 45.62], [-2.54, 8.4, 44.97], [-4.73, 7.02, 43.93], [-4.9, 4.75, 43.29], [-7.41, 5.52, 43.08], [-2.88, 8.0, 42.71], [-3.01, 5.75, 42.07], [-5.28, 4.38, 40.98], [-7.19, 5.64, 40.3], [-2.67, 8.14, 40.04], [-3.41, 5.39, 39.78], [-5.32, 6.64, 39.11], [-7.62, 5.3, 38.01], [-2.51, 8.31, 37.33], [-3.25, 5.55, 37.08], [-5.75, 6.31, 36.81], [-5.9, 4.06, 36.15], [-2.94, 7.97, 35.04], [-3.1, 5.72, 34.37], [-5.59, 6.47, 34.11], [-6.33, 3.72, 33.85], [-8.24, 4.97, 33.18], [-3.5, 5.37, 32.03], [-5.39, 6.66, 31.32], [-6.06, 4.14, 31.06], [-1.66, 6.24, 30.83], [-3.28, 7.69, 30.04], [-5.7, 6.42, 28.99], [-6.0, 4.23, 28.58], [-1.38, 6.02, 28.04], [-3.67, 7.18, 27.71], [-4.3, 4.88, 27.05], [-4.26, 9.72, 46.78], [-0.88, 0.49, 46.19], [-6.98, 7.91, 45.75], [1.11, 3.64, 45.62], [0.96, 1.39, 44.97], [4.03, 5.27, 43.93], [-6.66, 8.25, 43.29], [1.35, 3.77, 43.08], [0.63, 0.99, 42.71], [-4.76, 9.25, 42.07], [-7.03, 7.88, 40.98], [1.58, 3.88, 40.3], [0.84, 1.13, 40.04], [-5.16, 8.9, 39.78], [3.45, 4.89, 39.11], [1.15, 3.54, 38.01], [0.99, 1.3, 37.33], [-5.01, 9.06, 37.08], [3.02, 4.56, 36.81], [-7.66, 7.56, 36.15], [0.56, 0.96, 35.04], [-4.85, 9.22, 34.37], [3.17, 4.72, 34.11], [-8.08, 7.23, 33.85], [0.52, 3.22, 33.18], [-5.21, 8.85, 32.07], [3.35, 4.76, 31.48], [-7.88, 7.29, 31.34], [-8.59, 4.69, 30.9], [-0.06, 0.56, 30.34], [2.98, 4.3, 29.21], [-7.6, 7.57, 27.94], [-8.28, 5.15, 28.29], [-0.42, 0.25, 28.13], [-5.5, 8.75, 27.1]], "largest_force_eV_per_A": 0.038}, "run_times": ["structure search with the learned potential PET-MAD and D3 (165 atoms): 412 s on 16 vCPUs (AMD EPYC).", "r²SCAN+rVV10 potentials and edges of a bulk crystal in our DFT code, 2 runs (5 atoms): 6 to 9 s each on 16 vCPUs (AMD EPYC).", "HSE06 band edges of a bulk crystal in our DFT code, 2 runs (5 atoms): 7 to 16 s each on 16 vCPUs (AMD EPYC, Intel Xeon).", "r²SCAN+rVV10 relaxation of a slab in our DFT code, 5 runs (60 to 165 atoms): 40 to 1,154 s each on 16 vCPUs (AMD EPYC, Intel Xeon).", "r²SCAN+rVV10 single point of a slab in our DFT code, 5 runs (60 to 165 atoms): 23 to 667 s each on 16 vCPUs (AMD EPYC, Intel Xeon)."]}